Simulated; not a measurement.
{"formula": "SrTi2F10", "space_group": "C2/c", "property": "elastic stiffness", "method": {"name": "r²SCAN, from the stresses under strains of about 1% with the atoms relaxed, at 0 K", "program": "dft", "known_error": "In our tests of r²SCAN on semiconductors and insulators without moments, the bulk modulus was typically 6% from the measured one (167 crystals), and the shear modulus 4%, mostly too high (57)."}, "notes": ["The constants are the independent ones, in Voigt's notation, with x along a and y in the plane of a and b.", "The first three moduli are a polycrystal's, as Hill's means of Reuss's and Voigt's bounds, and they give the sound speeds and the Debye temperature. The hydrostatic bulk modulus is a single crystal's, in the limit of zero pressure. The minimum conductivity is Cahill's estimate of what vibrations alone would carry in the same solid fully disordered, at high temperature, and isn't the crystal's.", "An elastically stable crystal can still have unstable vibrations.", "The remaining notes are on the crystal's structure and ground state.", "The gap of a halide in r²SCAN is typically 25 to 35% too narrow, by our tests."], "structure": {"cell": {"a": 5.72, "b": 14.592, "c": 8.345, "beta": 106.57}, "sites": [["Sr", "4e", 0, 0.0758, 0.25], ["Ti", "8f", 0.1912, 0.3472, 0.0965], ["F", "4e", 0, 0.3029, 0.25], ["F", "4e", 0, 0.8039, 0.25], ["F", "8f", 0.1021, 0.3632, 0.5592], ["F", "8f", 0.1487, 0.2088, 0.0736], ["F", "8f", 0.1808, 0.057, 1.0025], ["F", "8f", 0.2281, 0.44, 0.2503]], "relaxed_in": "r²SCAN", "starting_structure": "a guess, made by putting other elements into a known structure and scaling its cell"}, "values": {"bulk_modulus_GPa": 54.9, "shear_modulus_GPa": 24.0, "young_modulus_GPa": 62.8, "poisson_ratio": 0.31, "elastically_stable": true, "elastic_constants_GPa": {"C11": 76.5, "C12": 41.4, "C13": 53.4, "C22": 76.2, "C23": 38.3, "C33": 82.0, "C44": 18.5, "C55": 58.7, "C66": 25.9, "C15": -4.8, "C25": -10.8, "C35": -5.9, "C46": -5.2}, "density_g_per_cm3": 3.71, "hydrostatic_bulk_modulus_GPa": 54.2, "bulk_modulus_bounds_GPa": [54.2, 55.7], "shear_modulus_bounds_GPa": [20.6, 27.4], "universal_anisotropy_index": 1.7, "bulk_over_shear_modulus": 2.29, "young_moduli_along_x_y_z_GPa": [37.0, 50.8, 43.1], "linear_compressibilities_along_x_y_z_per_TPa": [5.26, 7.99, 5.21], "longitudinal_sound_speed_km_per_s": 4.84, "transverse_sound_speed_km_per_s": 2.54, "mean_sound_speed_km_per_s": 2.84, "debye_temperature_K": 361, "minimum_lattice_thermal_conductivity_W_per_m_K": 1.0}, "ground_state": {"method": "r²SCAN", "program": "dft", "energy_above_hull_meV_per_atom": 20, "magnetic_order": "none"}, "run_times": {"this_property": ["r²SCAN relaxation in a fixed cell for the elastic constants, 9 runs (26 atoms, 60 k-points): from 16 s (4 steps) to 25 s (6 steps) on 16 vCPUs (AMD EPYC), summing to 3.2 min."]}}